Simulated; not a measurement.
{"material": "amorphous Si₇₂Al₁₇Y₁₁ oxide", "family": "silicate, aluminate and oxynitride glasses", "design": {"Al": 17, "Mg": 0, "Sr": 0, "La": 0, "Y": 11, "Sc": 0, "Ta": 0, "Ti": 0, "nitrogen": 0}, "nominal_atomic_percent": {"Si": 25.18, "Al": 5.94, "Y": 3.85, "O": 65.03}, "method": "One small cell of this glass, which a learned potential quenched from the melt. r²SCAN in the DFT code relaxed the atoms without spin, in a cell whose volume the potential had set, and HSE06 was run on the result. A gap lies between a cell's highest filled and lowest empty levels at Γ, so tail and defect states count. The formation energy is from the elements' crystals and O₂ and N₂ molecules, with no correction. The quench is many orders of magnitude faster than any real melt's, and the glass has no hydrogen or pores, so a deposited film may be denser or lighter. This composition may crystallise or unmix when it is really melted.", "check_against_measurements": "None of these values has been checked against measurements.", "atoms_in_the_cell": {"Al": 5, "O": 52, "Si": 20, "Y": 3}, "shows_crystalline_order": false, "formation_energy_ev_per_atom": -3.01, "r2scan_gap_ev": 4.346, "hse06_gap_ev": 5.474, "relaxation": {"converged": true, "steps": 8, "energy_change_ev": -0.083, "largest_force_left_ev_per_angstrom": 0.052}, "structure_from_the_learned_potential": {"cubic_cell_side_angstrom": 10.503, "positions_angstrom": {"Al": [[10.274, 10.396, 1.955], [2.937, 1.484, 7.182], [0.571, 3.136, 2.815], [5.674, 3.324, 7.242], [1.57, 5.96, 2.851]], "O": [[6.219, 1.759, 7.667], [10.481, 7.609, 9.401], [3.533, 4.554, 9.78], [2.598, 7.309, 3.31], [5.499, 9.818, 8.522], [4.32, 6.821, 5.206], [7.909, 7.431, 9.287], [6.242, 1.786, 1.53], [7.616, 2.727, 4.111], [6.913, 4.403, 7.877], [8.07, 4.866, 5.51], [9.04, 1.127, 1.738], [6.515, 6.739, 6.698], [3.054, 10.489, 8.033], [8.994, 8.121, 3.961], [5.656, 0.0, 5.83], [3.675, 0.904, 1.081], [8.086, 3.121, 0.358], [9.067, 1.77, 6.303], [1.234, 10.021, 0.922], [0.286, 9.961, 3.549], [1.243, 2.115, 7.349], [3.259, 1.121, 5.545], [7.8, 10.173, 7.474], [6.461, 5.0, 3.356], [5.284, 5.626, 1.098], [9.307, 8.899, 1.418], [1.825, 4.743, 7.498], [1.681, 1.544, 9.909], [2.54, 5.619, 1.358], [1.364, 1.735, 2.106], [1.196, 4.532, 3.844], [10.173, 3.047, 9.289], [10.212, 2.51, 4.238], [9.35, 5.331, 10.094], [7.56, 0.52, 10.216], [3.278, 8.552, 9.815], [3.861, 3.006, 7.679], [4.143, 8.028, 7.416], [5.653, 3.733, 5.541], [7.742, 6.8, 2.017], [4.09, 3.371, 1.682], [8.469, 0.249, 4.32], [9.116, 5.931, 7.529], [5.318, 7.445, 2.927], [10.06, 0.488, 8.454], [10.372, 3.869, 1.429], [4.72, 1.281, 3.479], [4.016, 9.347, 4.201], [4.389, 5.441, 7.483], [0.087, 6.802, 2.221], [9.943, 9.673, 6.104]], "Si": [[3.946, 9.23, 8.51], [0.547, 1.804, 8.799], [9.587, 9.543, 4.506], [9.505, 3.826, 0.093], [6.217, 6.229, 2.325], [7.718, 1.608, 0.867], [9.23, 0.306, 7.024], [4.867, 6.793, 6.714], [6.213, 0.21, 7.366], [8.805, 1.805, 4.639], [9.139, 7.572, 2.406], [7.6, 5.525, 6.974], [6.886, 4.098, 4.605], [4.032, 7.756, 3.902], [4.408, 0.323, 4.768], [3.256, 4.499, 8.17], [9.238, 6.561, 9.083], [2.074, 0.958, 0.88], [3.88, 4.783, 0.867], [4.704, 1.855, 1.962]], "Y": [[0.44, 3.987, 6.049], [8.599, 9.339, 9.717], [1.614, 7.817, 0.349]]}}, "structure_relaxed_by_dft": {"cubic_cell_side_angstrom": 10.503, "positions_angstrom": {"Al": [[10.26, 10.404, 1.954], [2.985, 1.482, 7.199], [0.579, 3.129, 2.809], [5.689, 3.302, 7.25], [1.571, 5.972, 2.857]], "O": [[6.175, 1.715, 7.658], [10.442, 7.637, 9.38], [3.498, 4.58, 9.783], [2.585, 7.299, 3.366], [5.546, 9.753, 8.506], [4.361, 6.811, 5.194], [7.865, 7.404, 9.349], [6.256, 1.794, 1.536], [7.601, 2.736, 4.124], [6.91, 4.382, 7.895], [8.04, 4.882, 5.527], [9.048, 1.141, 1.694], [6.502, 6.743, 6.744], [3.121, 0.012, 8.073], [8.996, 8.125, 3.962], [5.665, 10.471, 5.815], [3.682, 0.886, 1.068], [8.081, 3.149, 0.353], [9.064, 1.775, 6.3], [1.215, 10.027, 0.911], [0.283, 9.968, 3.54], [1.275, 2.103, 7.358], [3.295, 1.129, 5.559], [7.822, 10.162, 7.454], [6.437, 5.007, 3.366], [5.296, 5.609, 1.089], [9.3, 8.9, 1.404], [1.82, 4.743, 7.494], [1.669, 1.555, 9.929], [2.552, 5.618, 1.381], [1.388, 1.725, 2.128], [1.194, 4.529, 3.845], [10.156, 3.039, 9.26], [10.201, 2.522, 4.239], [9.396, 5.348, 10.109], [7.538, 0.562, 10.176], [3.296, 8.535, 9.806], [3.873, 3.021, 7.703], [4.103, 8.056, 7.378], [5.643, 3.721, 5.556], [7.741, 6.798, 2.019], [4.076, 3.358, 1.672], [8.465, 0.258, 4.311], [9.081, 5.952, 7.556], [5.295, 7.436, 2.9], [10.071, 0.481, 8.444], [10.416, 3.841, 1.399], [4.724, 1.276, 3.473], [4.002, 9.343, 4.198], [4.368, 5.474, 7.496], [0.087, 6.809, 2.219], [9.963, 9.69, 6.084]], "Si": [[3.978, 9.224, 8.51], [0.552, 1.797, 8.801], [9.585, 9.553, 4.491], [9.516, 3.826, 0.081], [6.21, 6.226, 2.319], [7.718, 1.631, 0.832], [9.243, 0.308, 7.017], [4.863, 6.811, 6.719], [6.225, 0.173, 7.348], [8.792, 1.809, 4.632], [9.14, 7.577, 2.4], [7.574, 5.526, 7.001], [6.867, 4.106, 4.621], [4.037, 7.749, 3.91], [4.422, 0.31, 4.761], [3.265, 4.509, 8.169], [9.21, 6.575, 9.102], [2.078, 0.953, 0.894], [3.884, 4.785, 0.87], [4.709, 1.843, 1.955]], "Y": [[0.462, 3.96, 6.062], [8.554, 9.331, 9.734], [1.602, 7.838, 0.3]]}}, "run_times": ["a learned potential's quench at 7 K/ps in LAMMPS, 4 melts to a run, 4 runs (398 to 403 atoms): 3,652 to 4,307 s each on 4 vCPUs (AMD EPYC).", "a learned potential's quench of 6 small cells in LAMMPS (80 atoms): 172 s on 4 vCPUs (AMD EPYC).", "r²SCAN relaxation, 6 runs (80 atoms): 24 to 71 s each on 16 vCPUs (Intel Xeon).", "r²SCAN single point, 6 runs (80 atoms): 7 to 17 s each on 16 vCPUs (Intel Xeon).", "HSE06 single point, 6 runs (80 atoms): 23 to 38 s each on 16 vCPUs (Intel Xeon)."]}